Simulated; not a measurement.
{"film": "amorphous In–Ga oxide (In:Ga = 3:1)", "defect": "one H in an oxygen vacancy", "series": "Single H atoms in oxygen vacancies in amorphous In–Ga oxide (In:Ga = 3:1), from site to site", "method": "Plane-wave PAW DFT in our DFT code, at the one k-point (¼, ¼, ¼) and at the film's own fixed lattice. r²SCAN found the structures, with the middle of a smooth cutoff at 330 eV in the searches and then at 540 eV. HSE06, DD-PBE0 and HISS are single points at those structures, at 510 eV. DD-PBE0 has 1/ε∞ = 0.255 of exact exchange, by the film's calculated ε∞, and HISS is a double range-separated hybrid. An even number of electrons was relaxed without spin, and then tested for a lower magnetic state in r²SCAN, but in the hybrids only at saddles with a narrow gap. \"HSE06, relaxed\" is no single point, but has each structure converged again in HSE06. At each charge DFT relaxed starting structures about the site, and for a full shell that stayed there a learned potential proposed more. The lowest form at the site was taken, which needn't be the lowest in the cell. Where hops were searched, it then settled, step by step, into any lower minimum that it reaches with its electrons kept, either over less than 0.2 eV or, if that minimum is no hop away, by a way no higher than its lowest hop. Values are for the settled form unless they say otherwise. Only forms with the H on metal were searched, and a hydroxyl beside trapped electrons may lie lower. Further electrons count as the defect's if a metal within 4.2 Å of the H has a good share of them, so their trap may be a new bond beside it. Some starts at −1 moved metals or an O by 1 to 3 Å to make room for one, and how fast such a form arises is unknown. The learned potential followed up only the first round of those starts, and only where that gave a new or lower form. A hop moves an O or H by over 1.5 Å to another site, or changes what an H is bonded to. It keeps any trapped electrons at every minimum and saddle on its way, and in r²SCAN has a barrier back of at least 0.15 eV. Its barrier is r²SCAN's highest saddle over the start, with no zero-point energy or correction for images. Where it has several, those within 0.1 eV of that one were tested too, and some lower ones, as where its prefactor is large. Its rate adds the waiting time over any of them that lengthens the wait by a quarter or more in some method. An untested one may still be the slowest. A rate is along that one way, and counts no time in any minimum but the start. A hop's end may fall further. A single hop may be undone, so these aren't the activation energies of diffusion. Climbing-image nudged elastic bands (NEBs) ran towards the likeliest neighbouring minima. A saddle was sought at each hump, and any that converged was relaxed down both sides, until saddles, or NEBs with no hump, joined the two ends, or a few rounds had run. The lowest hops found are given, with each sort of end in turn. Rates are from harmonic transition-state theory with quantum modes and no thermal expansion, times Skodje and Truhlar's tunnelling factor for a parabolic barrier. A prefactor is one saddle's rate divided by exp(−barrier/kT), so it includes the zero-point energy, which the barrier leaves out. Every method's rate has r²SCAN's prefactor, in which any other mode within 15 cm⁻¹ of zero counts as 15. The modes are the whole cell's, at the lower cutoff. Structures and charges are r²SCAN's. In, Ga and Zn count as bonded to O within 2.65, 2.35 and 2.5 Å, and to H within 2.45, 2.2 and 2.25. A bond to O is broken or made if it passes that by 0.15 Å on both sides. Coordinates are in Å from the O, the vacant site, the H or the middle of two H.", "film's_making": "The film is modelled by 8 cubic, periodic and stoichiometric cells of 180 atoms, with no surface and no hydrogen of their own. A learned potential cooled each from a melt, at 10 K/ps from 1,900 to 700 K, at no pressure. r²SCAN relaxed the cells to zero pressure, though a cube keeps a shear stress of about 1 GPa, and aged them: it put a vacancy (neutral, and +2) or a proton at each O, or a hydride beside each metal atom, relaxed, undid that and relaxed again, and kept any form that was over 0.04 eV lower with no O–O or metal–metal bond. A wider search can still find lower ones. A sputtered or ALD film isn't made so, and its structure may differ.", "known_errors": "At 34 sites r²SCAN's search was repeated with twice the effort and another seed. Of their 50 lowest barriers, 37 stayed within 0.05 eV. The rest moved by a median of 24%, and three several-fold, mostly as the defect began in another form. At the full cutoff and with opposite finite differences, 12 hops' r²SCAN prefactors moved by 0.08 of a decade (root mean square; 20%), but the harmonic approximation itself wasn't tested. Converged again in cells eight times as large, in r²SCAN at the lower cutoff, 61 barriers moved by 0.10 eV (root mean square; 12% of their mean), and most where the defect rearranges the film widely. Nine more had saddles whose filled level lay over r²SCAN's conduction edge or within 0.3 eV of it, and at least four of those ionised. Even with their electrons kept at the defect, the nine fell by 25% on average (17% in HSE06 at those structures), and two by over 75%. At the same structures, 31 r²SCAN barriers differed in VASP by 0.05 eV (root mean square; 6%). Against the RPA at the same structures, 36 barriers of defects with H were on average 12% lower in r²SCAN, and 7 to 8% in HSE06 and DD-PBE0, while HISS's scattered by 12%. For 24 of bare vacancies, the root mean square difference was 5% in HSE06 and DD-PBE0, 10% in r²SCAN and 14% in HISS.", "lab_check": "We found no measured barrier or rate that is known to be this defect's, so these values are unchecked. Models of films' anneals and transistors' drift that were built on like calculations have missed their tests against measurements.", "cell": {"atoms": "In54 Ga18 O108", "side_Å": 13.36, "film's_density_g/cm³": 6.51}, "site": "cell 2, site 144 (In3Ga), an O that was chosen at random, apart from its cell's others", "charges": [{"charge": "+1", "start": {"vacant_O_site_in_the_perfect_film": {"its_metals_(and_how_many_O_each_has)": "Ga at 1.91 Å (4 O), In at 2.20 Å (6 O), In at 2.21 Å (6 O), In at 2.33 Å (6 O)", "Bader_charge_e": -1.32, "electron's_potential_energy_over_the_mean_at_O_eV": -0.38}, "hydrogen_is": "H on metal", "hydrogen": [{"nearest_O_Å": 2.69, "its_metals": "In at 1.92 Å (4 O), In at 2.02 Å (5 O)", "Bader_charge_e": -0.45}]}, "search": "56 relaxations at neighbouring places, 44 NEBs and 55 saddles", "ionising": "It can give electrons to the conduction band, as it becomes a hydroxyl. In r²SCAN the lowest such way found has its top 2.42 eV over the start. That is only an upper bound, and has no rate, since the band lies well over its true edge at this k-point.", "hops": [{"hop": "from H on metal to a hydroxyl", "saddles_on_the_way": 1, "H_moves_Å": [3.27], "film's_change": {"furthest_move": "O by 0.63 Å", "move_over_0.5_Å": "2 O", "bonds_broken": "2 In–O", "bonds_made": "1 In–O"}, "saddle": {"its_unstable_mode_moves_most": "H", "hydrogen": [{"nearest_O_Å": 1.618, "its_metals": "In at 1.76 Å (3 O), In at 2.14 Å (4 O)", "Bader_charge_e": -0.13}], "atoms_within_3.5_Å_of_the_moving_H_xyz": "H 0.00 0.00 0.00; O 1.09 -0.72 0.95; In -1.37 0.41 -1.02; In 1.91 0.93 0.18; O -2.38 0.73 1.43; O -0.59 0.12 -3.07; O 2.56 0.44 -1.79; O -2.83 -1.18 -0.82; In -1.11 -0.02 2.98; O 0.45 1.34 2.97; O -0.54 -2.65 -1.96", "imaginary_wavenumber_cm⁻¹": 534}, "end": {"hydrogen_is": "a hydroxyl", "hydrogen": [{"nearest_O_Å": 0.972, "next_O_Å": 2.46, "between_those_O_Å": 3.42, "nearest_O's_metals": "In at 2.13 Å (5 O), In at 2.18 Å (4 O)", "Bader_charge_e": 0.57}], "trapped_electrons": {"of_the_highest_filled_level": "In with 4 O has 20% (and gains 0.65 e), In with 4 O has 18% (and gains 0.46 e)", "closest_of_those_metals": "In–In at 2.88 Å, against 3.24 in the perfect film"}}, "end_over_the_start_eV": {"r²SCAN": -1.08, "HSE06": -1.27, "DD-PBE0": -1.27, "HISS": -1.29, "HSE06, relaxed": -1.31}, "barrier_eV": {"r²SCAN": 0.96, "HSE06": 0.77, "DD-PBE0": 0.78, "HISS": 0.69, "HSE06, relaxed": 0.74}, "barrier's_range_across_methods": {"eV": 0.27, "percent_of_their_mean": 34}, "zero-point_change_eV": 0.04, "rates": {"100 °C": {"prefactor_THz": 1.6, "log10_of_the_rate_per_second": {"r²SCAN": -0.7, "HSE06": 1.8, "DD-PBE0": 1.7, "HISS": 2.9, "HSE06, relaxed": 2.2}, "range_in_decades": 3.6, "H's_rate_over_D's": 1.5}, "250 °C": {"prefactor_THz": 1.9, "log10_of_the_rate_per_second": {"r²SCAN": 3.0, "HSE06": 4.8, "DD-PBE0": 4.8, "HISS": 5.6, "HSE06, relaxed": 5.2}, "range_in_decades": 2.6, "H's_rate_over_D's": 1.4}, "400 °C": {"prefactor_THz": 2.0, "log10_of_the_rate_per_second": {"r²SCAN": 5.1, "HSE06": 6.5, "DD-PBE0": 6.5, "HISS": 7.1, "HSE06, relaxed": 6.8}, "range_in_decades": 2.0, "H's_rate_over_D's": 1.4}}}, {"hop": "from H on metal to a hydroxyl", "saddles_on_the_way": 1, "H_moves_Å": [2.51], "film's_change": {"furthest_move": "In by 0.69 Å", "move_over_0.5_Å": "1 In", "bonds_broken": "1 In–O", "bonds_made": "1 In–O"}, "saddle": {"its_unstable_mode_moves_most": "H", "hydrogen": [{"nearest_O_Å": 1.555, "its_metals": "In at 1.85 Å (3 O)", "Bader_charge_e": -0.04}], "atoms_within_3.5_Å_of_the_moving_H_xyz": "H 0.00 0.00 0.00; O -1.18 -0.33 0.95; In -0.07 -0.78 -1.67; In 2.67 -0.11 -0.34; O 1.94 -1.88 0.24; In 0.01 -1.18 2.52; O -1.75 0.47 -2.17; O 1.53 0.22 2.44; O -1.59 -2.28 -1.35; In -2.31 1.25 1.64; In -2.47 -2.19 0.66; In 0.18 3.44 0.03", "imaginary_wavenumber_cm⁻¹": 1154}, "end": {"hydrogen_is": "a hydroxyl", "hydrogen": [{"nearest_O_Å": 0.999, "next_O_Å": 1.8, "between_those_O_Å": 2.78, "nearest_O's_metals": "In at 2.10 Å (5 O), In at 2.26 Å (5 O), In at 2.37 Å (6 O)", "Bader_charge_e": 0.62}], "trapped_electrons": {"of_the_highest_filled_level": "In with 4 O has 19% (and gains 0.56 e), In with 5 O has 6% (and gains 0.25 e)", "closest_of_those_metals": "In–In at 3.06 Å, against 3.24 in the perfect film"}}, "end_over_the_start_eV": {"r²SCAN": 0.01, "HSE06": 0.08, "DD-PBE0": 0.14, "HISS": 0.46}, "barrier_eV": {"r²SCAN": 1.26, "HSE06": 1.18, "DD-PBE0": 1.2, "HISS": 1.29, "HSE06, relaxed": 1.18}, "barrier's_range_across_methods": {"eV": 0.1, "percent_of_their_mean": 8}, "zero-point_change_eV": -0.01, "rates": {"100 °C": {"prefactor_THz": 26.0, "log10_of_the_rate_per_second": {"r²SCAN": -3.6, "HSE06": -2.6, "DD-PBE0": -2.8, "HISS": -4.0, "HSE06, relaxed": -2.6}, "range_in_decades": 1.4, "H's_rate_over_D's": 2.7}, "250 °C": {"prefactor_THz": 15.0, "log10_of_the_rate_per_second": {"r²SCAN": 1.1, "HSE06": 1.8, "DD-PBE0": 1.6, "HISS": 0.8, "HSE06, relaxed": 1.8}, "range_in_decades": 1.0, "H's_rate_over_D's": 1.9}, "400 °C": {"prefactor_THz": 12.0, "log10_of_the_rate_per_second": {"r²SCAN": 3.7, "HSE06": 4.2, "DD-PBE0": 4.1, "HISS": 3.5, "HSE06, relaxed": 4.2}, "range_in_decades": 0.8, "H's_rate_over_D's": 1.6}}, "notes": ["At the end, in r²SCAN, the highest filled level lies over the conduction edge or within 0.3 eV of it, so in a larger cell the band may take its electrons.", "At the end, relaxing in HSE06 led to another structure, with a move of 0.8 Å, so that has no value."]}, {"hop": "from H on metal to a hydroxyl", "saddles_on_the_way": 1, "H_moves_Å": [3.42], "film's_change": {"furthest_move": "In by 0.66 Å", "move_over_0.5_Å": "1 In", "bonds_broken": "2 In–O"}, "saddle": {"its_unstable_mode_moves_most": "H", "hydrogen": [{"nearest_O_Å": 1.609, "its_metals": "In at 1.76 Å (3 O)", "Bader_charge_e": -0.05}], "atoms_within_3.5_Å_of_the_moving_H_xyz": "H 0.00 0.00 0.00; O -0.22 -0.57 -1.49; In -1.24 -0.16 1.25; In 1.94 0.26 1.79; In 1.71 0.31 -2.04; O 2.75 -0.25 -0.11; O -2.82 1.00 0.34; O 1.46 2.27 -1.38; O 1.03 -1.35 2.55; O -2.55 -1.83 1.03; In -1.63 0.06 -2.90; O -0.34 -3.35 -0.29; In 0.14 -2.64 -2.21", "imaginary_wavenumber_cm⁻¹": 1004}, "end": {"hydrogen_is": "a hydroxyl", "hydrogen": [{"nearest_O_Å": 0.979, "next_O_Å": 1.95, "between_those_O_Å": 2.93, "nearest_O's_metals": "In at 2.21 Å (6 O), In at 2.30 Å (6 O), In at 2.44 Å (4 O)", "Bader_charge_e": 0.59}], "trapped_electrons": {"of_the_highest_filled_level": "In with 4 O has 20% (and gains 0.70 e), In with 4 O has 14% (and gains 0.41 e)", "closest_of_those_metals": "In–In at 2.84 Å, against 3.24 in the perfect film"}}, "end_over_the_start_eV": {"r²SCAN": -0.35, "HSE06": -0.49, "DD-PBE0": -0.48, "HISS": -0.42, "HSE06, relaxed": -0.49}, "barrier_eV": {"r²SCAN": 1.35, "HSE06": 1.19, "DD-PBE0": 1.2, "HISS": 1.16, "HSE06, relaxed": 1.13}, "barrier's_range_across_methods": {"eV": 0.21, "percent_of_their_mean": 18}, "zero-point_change_eV": 0.03, "rates": {"100 °C": {"prefactor_THz": 4.0, "log10_of_the_rate_per_second": {"r²SCAN": -5.6, "HSE06": -3.5, "DD-PBE0": -3.6, "HISS": -3.1, "HSE06, relaxed": -2.7}, "range_in_decades": 2.9, "H's_rate_over_D's": 2.1}, "250 °C": {"prefactor_THz": 3.5, "log10_of_the_rate_per_second": {"r²SCAN": -0.4, "HSE06": 1.1, "DD-PBE0": 1.0, "HISS": 1.4, "HSE06, relaxed": 1.6}, "range_in_decades": 2.1, "H's_rate_over_D's": 1.7}, "400 °C": {"prefactor_THz": 3.5, "log10_of_the_rate_per_second": {"r²SCAN": 2.4, "HSE06": 3.6, "DD-PBE0": 3.6, "HISS": 3.9, "HSE06, relaxed": 4.1}, "range_in_decades": 1.6, "H's_rate_over_D's": 1.5}}}]}], "note_on_the_runs": "A run of rough relaxations has up to four, with the time of all and the steps of the longest.", "run_times": ["rough r²SCAN relaxations of a search, in our DFT code, 18 runs (180 atoms): 351 to 746 s each on 8 vCPUs (AMD EPYC, Intel Xeon).", "rough r²SCAN bands, with their saddles and descents, in our DFT code, 44 runs (180 atoms): 114 to 1,696 s each on 8 vCPUs (AMD EPYC, Intel Xeon).", "r²SCAN saddle search and single point, in our DFT code, 4 runs (180 atoms): 241 to 744 s each on 8 vCPUs (AMD EPYC, Intel Xeon).", "single points in HSE06, DD-PBE0, HISS, with the search for lower states, in our DFT code, 6 runs (180 atoms): 44 to 60 s each on one H100.", "HSE06 saddle search and single point, in our DFT code, 3 runs (180 atoms): 33 to 101 s each on one H100.", "r²SCAN relaxation and single point, in our DFT code, 3 runs (180 atoms): 198 to 939 s each on 8 vCPUs (AMD EPYC, Intel Xeon).", "HSE06 relaxation and single point, in our DFT code, 3 runs (180 atoms): 26 to 36 s each on one H100.", "the whole cell's rough r²SCAN force constants, by finite differences, in our DFT code, 4 runs (180 atoms): 227 to 272 s each on one H100."]}